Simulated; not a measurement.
{"film": "amorphous In–Ga–Zn oxide (In:Ga:Zn = 5:1:6)", "defect": "one H in an oxygen vacancy", "series": "Single H atoms in oxygen vacancies in amorphous In–Ga–Zn oxide (In:Ga:Zn = 5:1:6), from site to site", "method": "Plane-wave PAW DFT in our DFT code, at the one k-point (¼, ¼, ¼) and at the film's own fixed lattice. r²SCAN found the structures, with the middle of a smooth cutoff at 330 eV in the searches and then at 540 eV. HSE06, DD-PBE0 and HISS are single points at those structures, at 510 eV. DD-PBE0 has 1/ε∞ = 0.256 of exact exchange, by the film's calculated ε∞, and HISS is a double range-separated hybrid. An even number of electrons was relaxed without spin, and then tested for a lower magnetic state in r²SCAN, but in the hybrids only at saddles with a narrow gap. \"HSE06, relaxed\" is no single point, but has each structure converged again in HSE06. At each charge DFT relaxed starting structures about the site, and for a full shell that stayed there a learned potential proposed more. The lowest form at the site was taken, which needn't be the lowest in the cell. Where hops were searched, it then settled, step by step, into any lower minimum that it reaches with its electrons kept, either over less than 0.2 eV or, if that minimum is no hop away, by a way no higher than its lowest hop. Values are for the settled form unless they say otherwise. Only forms with the H on metal were searched, and a hydroxyl beside trapped electrons may lie lower. Further electrons count as the defect's if a metal within 4.2 Å of the H has a good share of them, so their trap may be a new bond beside it. Some starts at −1 moved metals or an O by 1 to 3 Å to make room for one, and how fast such a form arises is unknown. The learned potential followed up only the first round of those starts, and only where that gave a new or lower form. A hop moves an O or H by over 1.5 Å to another site, or changes what an H is bonded to. It keeps any trapped electrons at every minimum and saddle on its way, and in r²SCAN has a barrier back of at least 0.15 eV. Its barrier is r²SCAN's highest saddle over the start, with no zero-point energy or correction for images. Where it has several, those within 0.1 eV of that one were tested too, and some lower ones, as where its prefactor is large. Its rate adds the waiting time over any of them that lengthens the wait by a quarter or more in some method. An untested one may still be the slowest. A rate is along that one way, and counts no time in any minimum but the start. A hop's end may fall further. A single hop may be undone, so these aren't the activation energies of diffusion. Climbing-image nudged elastic bands (NEBs) ran towards the likeliest neighbouring minima. A saddle was sought at each hump, and any that converged was relaxed down both sides, until saddles, or NEBs with no hump, joined the two ends, or a few rounds had run. The lowest hops found are given, with each sort of end in turn. Rates are from harmonic transition-state theory with quantum modes and no thermal expansion, times Skodje and Truhlar's tunnelling factor for a parabolic barrier. A prefactor is one saddle's rate divided by exp(−barrier/kT), so it includes the zero-point energy, which the barrier leaves out. Every method's rate has r²SCAN's prefactor, in which any other mode within 15 cm⁻¹ of zero counts as 15. The modes are the whole cell's, at the lower cutoff. Structures and charges are r²SCAN's. In, Ga and Zn count as bonded to O within 2.65, 2.35 and 2.5 Å, and to H within 2.45, 2.2 and 2.25. A bond to O is broken or made if it passes that by 0.15 Å on both sides. Coordinates are in Å from the O, the vacant site, the H or the middle of two H.", "film's_making": "The film is modelled by 7 cubic, periodic and stoichiometric cells of 162 atoms, with no surface and no hydrogen of their own. A learned potential cooled each from a melt, at 10 K/ps from 1,900 to 700 K, at no pressure. 1 more of this film's cells was dropped for beginning to crystallise. r²SCAN relaxed the cells to zero pressure, though a cube keeps a shear stress of about 1 GPa, and aged them: it put a vacancy (neutral, and +2) or a proton at each O, or a hydride beside each metal atom, relaxed, undid that and relaxed again, and kept any form that was over 0.04 eV lower with no O–O or metal–metal bond. A wider search can still find lower ones. A sputtered or ALD film isn't made so, and its structure may differ.", "known_errors": "At 34 sites r²SCAN's search was repeated with twice the effort and another seed. Of their 50 lowest barriers, 37 stayed within 0.05 eV. The rest moved by a median of 24%, and three several-fold, mostly as the defect began in another form. At the full cutoff and with opposite finite differences, 12 hops' r²SCAN prefactors moved by 0.08 of a decade (root mean square; 20%), but the harmonic approximation itself wasn't tested. Converged again in cells eight times as large, in r²SCAN at the lower cutoff, 61 barriers moved by 0.10 eV (root mean square; 12% of their mean), and most where the defect rearranges the film widely. Nine more had saddles whose filled level lay over r²SCAN's conduction edge or within 0.3 eV of it, and at least four of those ionised. Even with their electrons kept at the defect, the nine fell by 25% on average (17% in HSE06 at those structures), and two by over 75%. At the same structures, 31 r²SCAN barriers differed in VASP by 0.05 eV (root mean square; 6%). Against the RPA at the same structures, 36 barriers of defects with H were on average 12% lower in r²SCAN, and 7 to 8% in HSE06 and DD-PBE0, while HISS's scattered by 12%. For 24 of bare vacancies, the root mean square difference was 5% in HSE06 and DD-PBE0, 10% in r²SCAN and 14% in HISS.", "lab_check": "We found no measured barrier or rate that is known to be this defect's, so these values are unchecked. Models of films' anneals and transistors' drift that were built on like calculations have missed their tests against measurements.", "cell": {"atoms": "In30 Ga6 Zn36 O90", "side_Å": 12.76, "film's_density_g/cm³": 6.14}, "site": "cell 2, site 133 (In2Zn2), an O that was chosen at random, apart from its cell's others", "charges": [{"charge": "+1", "start": {"vacant_O_site_in_the_perfect_film": {"its_metals_(and_how_many_O_each_has)": "Zn at 1.94 Å (4 O), Zn at 2.02 Å (4 O), In at 2.08 Å (4 O), In at 2.16 Å (5 O)", "Bader_charge_e": -1.28, "electron's_potential_energy_over_the_mean_at_O_eV": -0.6}, "hydrogen_is": "H on metal", "hydrogen": [{"nearest_O_Å": 2.643, "its_metals": "Zn at 1.69 Å (3 O), In at 2.08 Å (4 O), In at 2.15 Å (4 O)", "Bader_charge_e": -0.48}]}, "search": "36 relaxations at neighbouring places, 29 NEBs and 30 saddles", "hops": [{"hop": "the O about the H rearrange", "saddles_on_the_way": 1, "H_moves_Å": [0.46], "film's_change": {"furthest_move": "O by 2.16 Å", "move_over_0.5_Å": "4 O and 2 Zn", "bonds_broken": "4 In–O, 1 Ga–O and 2 Zn–O", "bonds_made": "2 In–O and 2 Zn–O"}, "saddle": {"its_unstable_mode_moves_most": "O", "hydrogen": [{"nearest_O_Å": 2.544, "its_metals": "Zn at 1.67 Å (3 O), In at 1.99 Å (4 O), In at 2.00 Å (4 O)", "Bader_charge_e": -0.45}], "moving_O's_metals": "Zn at 1.87 Å (5 O), In at 1.99 Å (5 O)", "atoms_within_3.5_Å_of_the_moving_O_xyz": "O 0.00 0.00 0.00; Zn -1.13 0.96 1.14; In 0.17 -0.76 -1.83; H -1.48 -1.72 1.14; Ga 0.25 2.25 -1.28; O -1.51 2.19 -0.45; Zn -0.04 -2.56 0.99; O -0.11 0.25 2.84; O 0.21 -2.74 -0.91; O 2.02 1.73 -1.31; O 0.04 1.17 -2.85; O 1.41 -2.27 2.19; Zn 1.68 -0.57 2.98", "imaginary_wavenumber_cm⁻¹": 158}, "end": {"hydrogen_is": "H on metal", "hydrogen": [{"nearest_O_Å": 2.276, "its_metals": "Zn at 1.63 Å (3 O), In at 1.84 Å (4 O), In at 2.10 Å (5 O)", "Bader_charge_e": -0.42}]}, "end_over_the_start_eV": {"r²SCAN": -0.54, "HSE06": -0.61, "DD-PBE0": -0.61, "HISS": -0.75, "HSE06, relaxed": -0.59}, "barrier's_range_across_methods": {"eV": 0.09, "percent_of_their_mean": 19}, "zero-point_change_eV": 0.02, "rates": {"100 °C": {"prefactor_THz": 0.62, "log10_of_the_rate_per_second": {"r²SCAN": 4.9, "HSE06": 5.1, "DD-PBE0": 5.1, "HISS": 6.1, "HSE06, relaxed": 5.0}, "range_in_decades": 1.2, "H's_rate_over_D's": 0.9}, "250 °C": {"prefactor_THz": 0.72, "log10_of_the_rate_per_second": {"r²SCAN": 6.9, "HSE06": 7.1, "DD-PBE0": 7.1, "HISS": 7.8, "HSE06, relaxed": 7.0}, "range_in_decades": 0.9, "H's_rate_over_D's": 0.9}, "400 °C": {"prefactor_THz": 0.77, "log10_of_the_rate_per_second": {"r²SCAN": 8.1, "HSE06": 8.2, "DD-PBE0": 8.2, "HISS": 8.8, "HSE06, relaxed": 8.1}, "range_in_decades": 0.7, "H's_rate_over_D's": 1.0}}}, {"hop": "from H on metal to a hydroxyl", "saddles_on_the_way": 1, "H_moves_Å": [2.32], "film's_change": {"furthest_move": "O by 0.64 Å", "move_over_0.5_Å": "1 O", "bonds_broken": "2 In–O"}, "saddle": {"its_unstable_mode_moves_most": "H", "hydrogen": [{"nearest_O_Å": 1.54, "its_metals": "Zn at 1.78 Å (3 O), In at 1.93 Å (3 O), In at 2.34 Å (4 O)", "Bader_charge_e": -0.16}], "atoms_within_3.5_Å_of_the_moving_H_xyz": "H 0.00 0.00 0.00; O -0.76 -0.85 1.03; Zn 1.60 -0.10 -0.78; In 0.27 1.59 1.05; In -1.58 1.06 -1.37; O 1.60 -1.94 -0.24; O -1.21 -0.82 -2.23; In -0.27 -2.80 0.08; O -1.26 2.71 0.19; Zn -2.54 -0.37 1.69; O 3.19 0.23 0.25; O 0.49 1.07 3.00; O -3.18 0.60 -0.15; In 0.09 -1.12 3.05; O 2.05 0.01 -2.69", "imaginary_wavenumber_cm⁻¹": 1165}, "end": {"hydrogen_is": "a hydroxyl", "hydrogen": [{"nearest_O_Å": 0.97, "next_O_Å": 2.54, "between_those_O_Å": 2.88, "nearest_O's_metals": "Zn at 2.00 Å (5 O), In at 2.24 Å (5 O), In at 2.29 Å (6 O)", "Bader_charge_e": 0.52}], "trapped_electrons": {"of_the_highest_filled_level": "In with 3 O has 10% (and gains 0.66 e), Zn with 3 O has 9% (and gains 0.28 e)", "closest_of_those_metals": "In–Zn at 2.68 Å, against 3.08 in the perfect film"}}, "end_over_the_start_eV": {"r²SCAN": -0.07, "HSE06": -0.25, "DD-PBE0": -0.25, "HISS": -0.24, "HSE06, relaxed": -0.25}, "barrier's_range_across_methods": {"eV": 0.15, "percent_of_their_mean": 11}, "zero-point_change_eV": -0.05, "rates": {"100 °C": {"prefactor_THz": 150.0, "log10_of_the_rate_per_second": {"r²SCAN": -2.6, "HSE06": -2.6, "DD-PBE0": -2.7, "HISS": -4.5, "HSE06, relaxed": -2.5}, "range_in_decades": 2.0, "H's_rate_over_D's": 2.9}, "250 °C": {"prefactor_THz": 71.0, "log10_of_the_rate_per_second": {"r²SCAN": 1.9, "HSE06": 1.9, "DD-PBE0": 1.8, "HISS": 0.5, "HSE06, relaxed": 1.9}, "range_in_decades": 1.4, "H's_rate_over_D's": 1.9}, "400 °C": {"prefactor_THz": 55.0, "log10_of_the_rate_per_second": {"r²SCAN": 4.5, "HSE06": 4.5, "DD-PBE0": 4.4, "HISS": 3.4, "HSE06, relaxed": 4.5}, "range_in_decades": 1.1, "H's_rate_over_D's": 1.7}}}, {"hop": "from H on metal to a hydroxyl", "saddles_on_the_way": 1, "H_moves_Å": [3.08], "film's_change": {"furthest_move": "Zn by 0.97 Å", "move_over_0.5_Å": "1 Zn", "bonds_broken": "1 Zn–O", "bonds_made": "2 Zn–O"}, "saddle": {"its_unstable_mode_moves_most": "H", "hydrogen": [{"nearest_O_Å": 1.449, "next_O_Å": 2.52, "between_those_O_Å": 3.24, "nearest_O's_metals": "Zn at 2.02 Å (4 O), Zn at 2.14 Å (4 O), In at 2.16 Å (4 O)", "its_metals": "Zn at 1.76 Å (3 O), In at 2.10 Å (4 O)", "Bader_charge_e": -0.04}], "atoms_within_3.5_Å_of_the_moving_H_xyz": "H 0.00 0.00 0.00; O -1.00 -0.60 -0.86; Zn 1.73 0.01 0.34; In -1.60 1.36 -0.16; Zn 0.42 -0.47 -2.29; O -0.62 -0.63 2.36; In 0.33 1.36 2.18; O 1.72 -1.81 1.01; O 2.20 0.06 -1.58; In -0.16 -2.63 1.35; O -1.12 2.76 1.43; O -3.12 0.72 1.07; Zn -2.58 -2.05 -0.85", "imaginary_wavenumber_cm⁻¹": 1279}, "end": {"hydrogen_is": "a hydroxyl", "hydrogen": [{"nearest_O_Å": 0.967, "next_O_Å": 2.56, "between_those_O_Å": 3.42, "nearest_O's_metals": "Zn at 2.07 Å (4 O), In at 2.24 Å (4 O), Zn at 2.32 Å (5 O)", "Bader_charge_e": 0.53}], "trapped_electrons": {"of_the_highest_filled_level": "In with 4 O has 12% (and gains 0.44 e), Zn with 3 O has 12% (and gains 0.31 e), In with 4 O has 8% (and gains 0.38 e)", "closest_of_those_metals": "Zn–In at 2.66 Å, against 3.08 in the perfect film"}}, "end_over_the_start_eV": {"r²SCAN": -0.29, "HSE06": -0.4, "DD-PBE0": -0.39, "HISS": -0.31, "HSE06, relaxed": -0.39}, "barrier_eV": {"r²SCAN": 1.32, "HSE06": 1.4, "DD-PBE0": 1.43, "HISS": 1.65, "HSE06, relaxed": 1.39}, "barrier's_range_across_methods": {"eV": 0.33, "percent_of_their_mean": 23}, "zero-point_change_eV": -0.07, "rates": {"100 °C": {"prefactor_THz": 400.0, "log10_of_the_rate_per_second": {"r²SCAN": -3.3, "HSE06": -4.4, "DD-PBE0": -4.7, "HISS": -7.7, "HSE06, relaxed": -4.2}, "range_in_decades": 4.5, "H's_rate_over_D's": 3.8}, "250 °C": {"prefactor_THz": 140.0, "log10_of_the_rate_per_second": {"r²SCAN": 1.4, "HSE06": 0.6, "DD-PBE0": 0.4, "HISS": -1.8, "HSE06, relaxed": 0.7}, "range_in_decades": 3.2, "H's_rate_over_D's": 2.1}, "400 °C": {"prefactor_THz": 94.0, "log10_of_the_rate_per_second": {"r²SCAN": 4.1, "HSE06": 3.5, "DD-PBE0": 3.3, "HISS": 1.6, "HSE06, relaxed": 3.5}, "range_in_decades": 2.5, "H's_rate_over_D's": 1.8}}}]}], "note_on_the_runs": "A run of rough relaxations has up to four, with the time of all and the steps of the longest.", "run_times": ["rough r²SCAN relaxations of a search, in our DFT code, 9 runs (162 atoms): 212 to 534 s each on 8 vCPUs (AMD EPYC).", "rough r²SCAN bands, with their saddles and descents, in our DFT code, 29 runs (162 atoms): 120 to 2,335 s each on 8 vCPUs (AMD EPYC, Intel Xeon).", "r²SCAN saddle search and single point, in our DFT code, 3 runs (162 atoms): 206 to 314 s each on 8 vCPUs (AMD EPYC).", "single points in HSE06, DD-PBE0, HISS, with the search for lower states, in our DFT code, 6 runs (162 atoms): 36 to 50 s each on one H200.", "HSE06 saddle search and single point, in our DFT code, 3 runs (162 atoms): 27 to 33 s each on one H200.", "r²SCAN relaxation and single point, in our DFT code, 3 runs (162 atoms): 147 to 252 s each on 8 vCPUs (AMD EPYC).", "HSE06 relaxation and single point, in our DFT code, 3 runs (162 atoms): 20 to 22 s each on one H200.", "the whole cell's rough r²SCAN force constants, by finite differences, in our DFT code, 4 runs (162 atoms): 152 to 194 s each on one H200."]}